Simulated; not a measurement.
{"formula": "Ti4Mn3Ru", "space_group": "P4/mmm", "property": "orbital make-up of the electronic states", "method": {"name": "r²SCAN, with Löwdin's projections of the states", "program": "our DFT code", "known_error": "In our tests on 61 crystals, our DFT code and VASP agreed within 0.05 eV on a centre and 1 point on a share nine times in ten, but another choice of orbitals often changes a share by 10 to 60% of itself, and typically moves a centre by 0.1 eV, or by 0.3 for an early metal's d and 0.7 for a metal's p."}, "notes": ["Our DFT code projects the states on free atoms' orbitals, made orthogonal by Löwdin's method, and our own script averages over energy, so counts and shares are approximate.", "A shell's centre is the mean energy of the middle 80% of its filled states, over all its element's atoms, and its marks are the means around their 10% and 90% points. Its count includes its share of the bonds, so a formally empty shell has one too.", "Energies are from the Fermi level, and states are counted down to −12 eV, or −17 for Ti 3d. A shell may have gaps between its marks, so its centre is a mean and needn't be a level. Weight in a distant band can pull a mark far out, and the centre too.", "Densities of states are of both spins, and are converged to about 5%, except beside narrow peaks and in dips. Those at the Fermi level are averaged over about 0.1 eV, so beside a steep edge they take in its tail.", "The rest of the states lies in shells that aren't named, such as most elements' outer s, or in no orbital, as between the atoms. Most metals' empty p shells aren't projected on, so their neighbours' counts and shares take in part of that weight.", "The remaining notes are on the crystal's structure and ground state.", "r²SCAN can give a metal moments that are too large, or that the real one lacks, and can choose the wrong order."], "values": {"filled_shells": {"Ti 3d": {"electrons_per_atom": 2.9, "centre_eV": -1.88, "lower_mark_eV": -3.6, "upper_mark_eV": -0.4}, "Mn 3d": {"electrons_per_atom": 5.9, "centre_eV": -1.86, "lower_mark_eV": -3.2, "upper_mark_eV": -0.5}, "Ru 4d": {"electrons_per_atom": 7.4, "centre_eV": -2.76, "lower_mark_eV": -4.2, "upper_mark_eV": -1.2}}, "states_at_the_fermi_level_per_eV_per_atom": 0.67, "mean_states_per_eV_per_atom_in_ranges_from_the_fermi_level": {"−1.5 to 0 eV": 1.19, "−0.3 to 0 eV": 0.84, "0 to 0.3 eV": 0.59, "0 to 1.5 eV": 0.74}, "shares_at_the_fermi_level_percent": {"Mn 3d": 44, "Ti 3d": 37, "Ru 4d": 3, "the rest": 16}, "states_at_the_fermi_level_per_eV_per_atom_of_its_element": {"Ti 3d": 0.49, "Mn 3d": 0.77, "Ru 4d": 0.18}}, "structure": {"cell": {"a": 3.038, "c": 12.112}, "sites": [["Ti", "2g", 0, 0, 0.1303], ["Ti", "2g", 0, 0, 0.3731], ["Mn", "1c", 0.5, 0.5, 0], ["Mn", "2h", 0.5, 0.5, 0.248], ["Ru", "1d", 0.5, 0.5, 0.5]], "relaxed_in": "r²SCAN", "starting_structure": "a guess, made by putting other elements into another crystal's structure, and relaxing or resizing it with learned potentials"}, "ground_state": {"method": "r²SCAN", "program": "our DFT code", "energy_above_hull_meV_per_atom": 0, "magnetic_order": "ferrimagnetic"}, "notes_on_the_results": {"notes": ["Within 1.5 eV of the Fermi level the density of states, per eV and atom and averaged over about 0.1 eV, is highest (1.58) at −1.40 eV. Within 1.5 eV of the Fermi level it is lowest (0.51) at +0.60 eV."]}, "run_times": {"this_property": ["Our DFT code, r²SCAN single point with density of states (8 atoms, 432 k-points, 2,904-point k-mesh for the density of states, spin-polarised): 48 s on 16 vCPUs (AMD EPYC)."]}}